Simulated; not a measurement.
{"material": "amorphous Sb₂₁Ge₁₃Te₅₈.₁S₇.₉", "family": "chalcogenide glasses", "design": {"Ge": 13, "As": 0, "Sb": 21, "Si": 0, "Ga": 0, "chalcogens": {"Te": 88, "S": 12}}, "nominal_atomic_percent": {"Sb": 21, "Ge": 13, "Te": 58.08, "S": 7.92}, "method": "One small cell of this glass, which a learned potential quenched from the melt. r²SCAN-D3 in the DFT code relaxed the atoms without spin, in a cell whose volume the potential had set, and HSE06 was run on the result. A gap lies between a cell's highest filled and lowest empty levels at Γ. The gap without tail states leaves about four orbitals per hundred atoms out of each band. The formation energy is from the elements' crystals, with no correction. The quench is many orders of magnitude faster than any real melt's, and the glass has no hydrogen or pores, so a deposited film may be denser or lighter. This composition may crystallise or unmix when it is really melted. In tests r²SCAN-D3 lowered the potential's resting cells by 20 to 75 meV/atom, so the potential's structures are approximate.", "check_against_measurements": "None of these values has been checked against measurements.", "atoms_in_the_cell": {"Ge": 10, "S": 6, "Sb": 16, "Te": 45}, "shows_crystalline_order": false, "formation_energy_ev_per_atom": -0.006, "r2scan_gap_ev": 0.789, "r2scan_gap_without_tail_states_ev": 1.078, "hse06_gap_ev": 1.063, "hse06_gap_without_tail_states_ev": 1.397, "relaxation": {"converged": true, "steps": 21, "energy_change_ev": -2.412, "largest_force_left_ev_per_angstrom": 0.048}, "structure_from_the_learned_potential": {"cubic_cell_side_angstrom": 13.735, "positions_angstrom": {"Ge": [[12.299, 0.218, 0.038], [9.705, 1.648, 8.838], [8.624, 5.552, 6.967], [8.864, 0.476, 3.288], [13.332, 13.192, 8.983], [2.496, 9.779, 5.739], [1.107, 7.592, 9.956], [5.275, 12.265, 3.309], [6.563, 0.238, 10.682], [0.506, 7.032, 4.484]], "S": [[1.01, 11.821, 12.177], [12.903, 12.461, 1.582], [6.432, 6.649, 3.93], [6.317, 1.22, 8.687], [13.521, 6.321, 2.406], [12.617, 12.597, 6.93]], "Sb": [[10.109, 4.866, 4.789], [8.943, 10.365, 2.297], [12.608, 6.817, 13.062], [5.306, 4.476, 3.509], [6.619, 3.651, 9.603], [12.809, 11.199, 10.812], [8.091, 11.546, 6.132], [9.45, 8.466, 12.08], [0.495, 0.067, 3.155], [1.138, 4.285, 2.035], [7.185, 11.342, 10.326], [7.967, 6.545, 1.913], [2.963, 11.715, 10.624], [12.71, 2.436, 6.413], [12.245, 10.154, 7.111], [6.202, 1.734, 0.568]], "Te": [[7.549, 12.836, 1.294], [1.978, 7.932, 12.39], [2.692, 4.939, 5.034], [0.303, 4.105, 13.01], [7.338, 7.925, 9.665], [2.298, 1.112, 1.195], [4.24, 11.113, 0.974], [10.775, 2.157, 0.878], [11.601, 9.515, 0.055], [10.378, 12.028, 4.328], [2.88, 6.245, 8.581], [10.093, 7.513, 3.466], [1.061, 9.817, 8.504], [6.895, 0.239, 5.191], [4.365, 9.119, 11.607], [5.408, 11.559, 8.041], [9.438, 12.183, 8.881], [1.882, 10.068, 1.876], [6.133, 4.782, 6.998], [12.393, 5.277, 6.429], [9.858, 5.826, 13.023], [2.447, 2.569, 6.56], [4.247, 3.825, 12.936], [9.395, 4.47, 9.299], [4.309, 1.373, 3.19], [4.307, 0.225, 11.986], [13.292, 9.689, 4.548], [2.128, 13.726, 8.679], [3.041, 8.143, 3.551], [7.283, 8.931, 0.151], [12.527, 2.47, 3.123], [6.684, 9.957, 4.062], [3.855, 5.766, 1.253], [0.567, 1.255, 12.339], [3.087, 12.277, 5.076], [2.28, 3.625, 9.172], [12.411, 6.741, 10.186], [4.605, 9.0, 7.337], [12.402, 1.929, 9.406], [5.855, 5.759, 11.638], [9.894, 1.898, 6.13], [8.886, 8.166, 7.377], [10.741, 12.764, 12.071], [7.882, 3.374, 2.356], [8.15, 1.814, 12.108]]}}, "structure_relaxed_by_dft": {"cubic_cell_side_angstrom": 13.735, "positions_angstrom": {"Ge": [[12.305, 0.426, 13.609], [9.341, 1.54, 8.799], [8.348, 5.368, 6.894], [8.734, 0.292, 3.106], [13.555, 13.482, 8.949], [2.067, 9.042, 5.837], [1.187, 7.844, 9.9], [4.98, 12.133, 3.777], [6.869, 0.314, 10.768], [0.3, 7.011, 3.967]], "S": [[0.951, 11.994, 12.301], [12.666, 12.667, 1.518], [6.316, 6.293, 3.94], [6.856, 1.109, 8.647], [13.368, 6.259, 1.859], [13.09, 12.89, 6.801]], "Sb": [[9.856, 4.442, 4.896], [8.882, 10.098, 2.431], [12.624, 6.939, 12.754], [4.81, 4.398, 3.447], [6.19, 3.746, 9.575], [12.847, 11.5, 10.732], [7.978, 11.186, 6.261], [9.302, 8.262, 12.309], [0.372, 0.138, 3.049], [1.141, 4.311, 1.689], [7.633, 11.458, 10.54], [7.91, 6.169, 2.008], [3.024, 11.832, 10.636], [12.597, 2.314, 6.485], [12.139, 10.598, 6.833], [6.281, 1.585, 0.532]], "Te": [[7.665, 12.593, 1.042], [1.897, 8.261, 12.433], [2.381, 5.104, 4.916], [0.56, 4.07, 12.621], [7.349, 8.221, 9.33], [2.508, 1.097, 1.44], [4.57, 11.382, 1.193], [10.803, 2.232, 0.915], [11.491, 9.461, 13.606], [10.328, 11.618, 4.789], [2.947, 6.453, 8.623], [9.983, 7.285, 3.538], [1.459, 10.148, 8.621], [6.817, 13.621, 5.106], [4.264, 9.496, 11.779], [5.513, 11.766, 8.598], [9.701, 12.037, 8.724], [2.075, 10.352, 1.689], [5.81, 4.843, 6.949], [12.088, 5.101, 6.507], [10.118, 5.657, 13.004], [2.199, 2.592, 6.616], [4.654, 3.908, 12.971], [9.01, 4.364, 9.228], [3.737, 0.945, 3.939], [4.525, 0.466, 11.884], [13.622, 10.029, 4.502], [2.333, 0.454, 8.678], [2.817, 8.107, 3.228], [7.198, 8.626, 0.498], [12.546, 2.624, 3.027], [6.662, 9.76, 4.094], [3.76, 5.865, 1.146], [0.784, 1.231, 12.417], [3.458, 11.382, 5.834], [2.406, 3.816, 9.205], [12.44, 7.136, 9.876], [5.253, 9.167, 7.68], [12.446, 2.115, 9.265], [6.05, 5.908, 11.583], [9.684, 1.695, 6.104], [9.044, 7.942, 7.146], [10.796, 13.171, 11.812], [7.79, 2.902, 2.619], [8.183, 2.118, 12.226]]}}, "run_times": ["a learned potential's quench at 0.5 K/ps in LAMMPS, 4 melts to a run, 4 runs (399 to 401 atoms): 7,040 to 7,238 s each on 4 vCPUs (AMD EPYC).", "a learned potential's quench of 6 small cells in LAMMPS (77 atoms): 198 s on 4 vCPUs (AMD EPYC).", "r²SCAN-D3 relaxation, 6 runs (76 to 77 atoms): 163 to 433 s each on 16 vCPUs (AMD EPYC, Intel Xeon).", "r²SCAN-D3 single point, 6 runs (76 to 77 atoms): 17 to 25 s each on 16 vCPUs (Intel Xeon).", "HSE06 single point, 6 runs (76 to 77 atoms): 29 to 76 s each on 16 vCPUs (AMD EPYC, Intel Xeon)."]}